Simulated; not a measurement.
{"material": "I4/mmm Na₂HgO₂(001) on R-3m NaTmS₂(0001)", "family": "junctions of semiconductors and insulators", "design": {"substrate": "NaTmS2", "film": "Na2HgO2", "fit": 1}, "method": "One abrupt interface between two stoichiometric slabs in vacuum, at 0 K, with the film strained to the substrate. Indices are on the axes of each space group's standard setting. Each crystal was relaxed beforehand in r²SCAN+rVV10 in VASP. The learned potential PET-MAD ranked its faces and endings, and with D3 chose the arrangement, and but for magnetic metals and some other magnets set the film's thinning and inner displacements and each slab's far face, which DFT holds as they are. r²SCAN+rVV10 in our DFT code (PAW, 480 eV, dipole correction) relaxed up to 6 Å on each side of the interface, and the same atoms of each slab alone, for up to three pairs of endings. The values are those of the pair with the highest work of separation less the cost of its two cuts, which is the potential's less what the bare slabs gain in DFT. Band edges are those of the unstrained bulk crystals in HSE06, plus any spin–orbit shift from r²SCAN in VASP, lined up by the atoms' potentials in each slab's middle, and followed to the interface along any field there.", "check_against_measurements": {"summary": "The valence offsets were compared with published measurements on 103 pairs, whatever face was measured, and the conduction offsets on 40, many of them derived from measured gaps. They were 0.91 and 0.93 eV off (root mean square). Half of the valence offsets were within 0.38 eV, but 19 missed by over 1 eV, and the worst by 3.9 eV. Sorted afterwards, those with a face that is said to be made neutral by a partly filled plane, or with a warning of a field, did no better than predicting no change, and those with a gap of over 6 eV were about 1.2 eV off. The work and the dipole are unchecked. About a fifth of the library was added after this comparison: most of its magnets, ordered alloys and semimetals, every crystal of over 24 atoms, and those with Pr, Nd or a noble gas.", "properties": {"valence offset": {"bar": "missed, with a mean error in a change of 0.92 eV, against a bar of 0.35 and 1.76 for predicting no change", "least_change_taken_as_resolved": "0.95 eV"}, "conduction offset": {"bar": "missed, with a mean error in a change of 0.70 eV, against a bar of 0.35 and 1.42 for predicting no change", "least_change_taken_as_resolved": "0.95 eV"}}}, "known_limit": "Where our DFT code holds a lanthanide's 4f shell in the core, it uses pslibrary's PAW files with an added f projector. That projector was set by agreement with VASP, so a repeat in VASP isn't wholly independent. Our DFT code often warns that a k-mesh, which is shifted off Γ, lacks the crystal's symmetry. For 107 bulk crystals with that warning, the HSE06 gaps were within 0.1 eV of VASP's. Its effect on the slabs is untested.", "warnings": ["The 4f electrons of Tm are held in the core, as for a trivalent atom, by pslibrary's PAW files with an added f projector that was set by agreement with VASP.", "Nothing tests how far the two crystals would react in time, or whether this interface could be grown. Other faces, endings or oxygen contents can give very different values."], "caution": "Some of these results are doubtful; see the notes after them.", "substrate": {"formula": "NaTmS2", "space_group": "R-3m", "lattice_lengths_A": [3.896, 3.896, 19.649], "face": "(0001)", "cells_in_the_ending": 2, "outer_planes_before_relaxing": "Na, S₂ at 1.8 Å", "on_the_relaxed_bare_face": "each element's outermost atom lies at a depth of 0.0 Å for Na, 1.4 Å for S and 2.9 Å for Tm", "hse06_gap_eV": 3.17, "r2scan_rvv10_gap_without_spin_orbit_coupling_eV": 2.67, "spin_orbit_coupling_included": true, "bare_ionisation_energy_eV": 3.58, "bare_electron_affinity_eV": 0.41}, "film": {"formula": "Na2HgO2", "space_group": "I4/mmm", "lattice_lengths_A": [3.349, 3.349, 13.312], "face": "(001)", "cells_in_the_ending": 1, "outer_planes_before_relaxing": "Na, O at 0.4 Å, Hg at 2.4 Å", "on_the_relaxed_bare_face": "each element's outermost atom lies at a depth of 0.0 Å for Na, 0.3 Å for O and 2.3 Å for Hg", "note": "The lattice lengths are the unstrained crystal's, and the bare levels the strained film's.", "hse06_gap_eV": 2.79, "r2scan_rvv10_gap_without_spin_orbit_coupling_eV": 1.97, "spin_orbit_coupling_included": true, "bare_ionisation_energy_eV": 4.42, "bare_electron_affinity_eV": 1.63}, "fit": "7 cells of Na₂HgO₂(001) on 6 of NaTmS₂(0001), with [2-10] along [1-210], in 78.9 Å² and 177 atoms; the film is strained by +4.5% and −3.9% in the plane and +0.3% along its normal", "values": {"valence_offset_eV": -0.45, "conduction_offset_eV": -0.83, "work_of_separation_J_per_m2": 0.58, "shortest_distance_across_A": 2.16, "interface_dipole_eV": 0.4, "alignment": "staggered (type II), with the lower conduction edge in Na₂HgO₂ and the higher valence edge in NaTmS₂"}, "standard_errors": {}, "definitions": {"valence_offset_eV": "The film's valence edge less the substrate's.", "conduction_offset_eV": "The film's conduction edge less the substrate's.", "work_of_separation_J_per_m2": "The energy to part the interface into two relaxed slabs, with the film still strained.", "shortest_distance_across_A": "The shortest distance between an atom of the substrate and one of the film.", "interface_dipole_eV": "How far joining raises the film's levels against the substrate's, from where a common vacuum level puts them."}, "search": ["the learned potential PET-MAD, with D3's dispersion, relaxed 32 placings, and has a work of separation of 0.77 J/m² for this one", "NaTmS₂(0001) is made neutral by a partly filled outer plane, and ends, before relaxing and in 2 cells of its face, in Na, S₂ at 1.8 Å", "Na₂HgO₂ ends, before relaxing and in one cell of its face, in Na, O at 0.4 Å, Hg at 2.4 Å", "the potential has no spin, and was given Y in place of Tm"], "other_endings": [], "bonding": "shortest distance across 2.16 Å (O–Na, the film's atom first); contacts within 1.17 times their covalent radii and 0.7 Å of both atoms' shortest: O–Na 5.1 per nm² at 2.16–2.46 Å, Na–Na 6.3 per nm² at 2.52–2.85 Å, Na–S 5.1 per nm² at 2.96–3.17 Å", "structure": {"cell_A": [[-7.792, 0.0, 0.0], [-1.948, -10.122, 0.0], [0.0, 0.0, 51.84]], "symbols": "Na S S Tm Tm S S Na Na S S Tm Tm S S Na Na S S Tm Tm S S Na Na S S Tm Tm S S Na Na S S Tm Tm S S Na Na S S Tm Tm S S Na Na S S Tm Tm S S Na Na S S Tm Tm S S Na Na S S Tm Tm S S Na Na O Hg O Na Na O Hg O Na Na O Hg O Na Na O Hg O Na Na O Hg O Na Na O Hg O Na Na O Hg O Na Na O Hg O Na Na O Hg O Na Na O Hg O Na Na O Hg O Na Na O Hg O Na Na O Hg O Na Na O Hg O Na Na O Hg O Na Na O Hg O Na Na O Hg O Na Na O Hg O Na Na O Hg O Na Na O Hg O Na Na O Hg O Na", "substrate_atoms": 72, "positions_from_the_learned_potential_A": [[-7.82, -6.76, 6.59], [-1.95, -7.87, 8.01], [-5.85, -7.87, 7.96], [-5.83, -5.62, 9.5], [-7.81, -9.01, 9.55], [-7.78, -6.74, 11.06], [-0.02, -0.01, 11.07], [-5.84, -7.87, 12.85], [-1.95, -7.87, 12.85], [-7.79, -9.0, 14.63], [-5.84, -5.62, 14.63], [-3.9, -6.75, 16.12], [-7.79, -6.75, 16.12], [-5.84, -7.87, 17.61], [-1.95, -7.87, 17.61], [-5.84, -5.62, 19.4], [-7.79, -9.0, 19.4], [-7.8, -6.76, 21.18], [-3.89, -6.75, 21.16], [-1.97, -7.89, 22.72], [-5.83, -7.87, 22.72], [-5.83, -5.63, 24.25], [-7.82, -9.02, 24.25], [-7.83, -6.76, 25.63], [-3.92, -0.02, 6.59], [-5.85, -1.12, 8.01], [-1.95, -1.13, 7.96], [-3.88, -8.99, 9.5], [-3.92, -2.26, 9.55], [-5.83, -10.11, 11.06], [-5.86, -3.38, 11.07], [-1.95, -1.12, 12.85], [-5.84, -1.12, 12.85], [-3.9, -2.25, 14.63], [-3.9, -9.0, 14.63], [-1.95, -10.12, 16.12], [-5.84, -10.12, 16.12], [-1.95, -1.12, 17.61], [-5.84, -1.12, 17.61], [-3.9, -9.0, 19.4], [-3.9, -2.25, 19.4], [-5.84, -10.12, 21.16], [-9.74, -10.11, 21.15], [-5.85, -1.13, 22.69], [-1.93, -1.11, 22.7], [-3.89, -9.01, 24.25], [-3.91, -2.24, 24.23], [-5.91, -10.1, 25.79], [-1.97, -3.39, 6.59], [-3.9, -4.5, 8.01], [-7.8, -4.5, 7.96], [-7.78, -2.24, 9.5], [-1.97, -5.63, 9.55], [-1.93, -3.36, 11.06], [-3.91, -6.76, 11.07], [-7.79, -4.5, 12.85], [-3.9, -4.5, 12.85], [-1.95, -5.62, 14.63], [-7.79, -2.25, 14.63], [-5.84, -3.37, 16.12], [-1.95, -3.37, 16.12], [-7.79, -4.5, 17.61], [-3.9, -4.5, 17.61], [-7.79, -2.25, 19.4], [-1.95, -5.62, 19.4], [-1.95, -3.38, 21.17], [-5.84, -3.38, 21.15], [-3.91, -4.51, 22.72], [-7.77, -4.5, 22.7], [-7.76, -2.23, 24.21], [-1.96, -5.61, 24.24], [-1.92, -3.29, 25.59], [-5.92, -6.5, 45.25], [-8.28, -7.22, 44.93], [-3.56, -5.78, 42.94], [-3.57, -5.78, 40.95], [-5.93, -6.5, 40.59], [-3.56, -5.78, 38.66], [-5.93, -6.5, 38.29], [-5.93, -6.5, 36.29], [-5.93, -6.5, 34.29], [-3.56, -5.78, 33.91], [-5.92, -6.5, 32.0], [-8.29, -7.23, 31.63], [-3.55, -5.77, 29.67], [-3.5, -5.73, 27.68], [-5.62, -6.41, 27.2], [-7.59, -9.39, 45.25], [-2.16, -10.11, 44.93], [-5.23, -8.67, 42.94], [-5.23, -8.67, 40.95], [-7.6, -9.39, 40.59], [-5.23, -8.67, 38.66], [-7.6, -9.39, 38.29], [-7.6, -9.39, 36.29], [-7.6, -9.39, 34.29], [-5.23, -8.67, 33.91], [-7.6, -9.4, 32.0], [-2.17, -10.12, 31.69], [-5.26, -8.66, 29.56], [-5.26, -8.7, 27.56], [-7.86, -9.38, 27.37], [-2.86, -7.94, 45.25], [-5.22, -8.66, 44.93], [-8.29, -7.22, 42.94], [-8.3, -7.22, 40.95], [-2.86, -7.94, 40.59], [-8.29, -7.22, 38.66], [-2.86, -7.94, 38.29], [-2.87, -7.95, 36.29], [-2.86, -7.95, 34.29], [-8.29, -7.22, 33.91], [-2.88, -7.94, 32.01], [-5.24, -8.66, 31.55], [-8.28, -7.23, 29.66], [-8.3, -7.21, 27.67], [-2.94, -7.96, 27.0], [-7.31, -2.16, 45.25], [-1.88, -2.88, 44.93], [-4.95, -1.44, 42.94], [-4.96, -1.44, 40.95], [-7.32, -2.16, 40.59], [-4.95, -1.44, 38.66], [-7.32, -2.16, 38.29], [-7.32, -2.16, 36.29], [-7.32, -2.16, 34.29], [-4.95, -1.44, 33.91], [-7.31, -2.17, 32.0], [-1.9, -2.89, 31.64], [-4.91, -1.41, 29.56], [-4.86, -1.35, 27.56], [-7.18, -2.11, 27.08], [-2.58, -0.71, 45.25], [-4.94, -1.43, 44.93], [-2.17, -10.11, 42.94], [-2.17, -10.12, 40.95], [-2.59, -0.71, 40.59], [-2.17, -10.11, 38.66], [-2.59, -0.71, 38.29], [-2.59, -0.72, 36.29], [-2.59, -0.72, 34.29], [-2.17, -10.11, 33.91], [-2.58, -0.7, 32.0], [-4.95, -1.45, 31.54], [-2.15, -10.1, 29.72], [-2.15, -10.1, 27.74], [-2.31, -0.71, 27.52], [-1.19, -5.05, 45.25], [-3.55, -5.77, 44.93], [-6.62, -4.33, 42.94], [-6.63, -4.33, 40.95], [-1.19, -5.05, 40.59], [-6.62, -4.33, 38.66], [-1.19, -5.05, 38.29], [-1.2, -5.06, 36.29], [-1.2, -5.05, 34.29], [-6.62, -4.33, 33.91], [-1.2, -5.06, 32.02], [-3.57, -5.78, 31.65], [-6.62, -4.33, 29.64], [-6.65, -4.35, 27.65], [-1.24, -5.08, 27.58], [-4.25, -3.6, 45.25], [-6.61, -4.33, 44.93], [-1.89, -2.88, 42.94], [-1.9, -2.89, 40.95], [-4.26, -3.61, 40.59], [-1.89, -2.88, 38.66], [-4.26, -3.61, 38.29], [-4.26, -3.61, 36.29], [-4.26, -3.61, 34.29], [-1.89, -2.88, 33.91], [-4.27, -3.61, 32.0], [-6.63, -4.33, 31.62], [-1.88, -2.89, 29.67], [-1.83, -2.89, 27.68], [-4.46, -3.62, 27.08]], "relaxed_positions_A": [[-7.82, -6.76, 6.59], [-1.95, -7.87, 8.01], [-5.85, -7.87, 7.96], [-5.83, -5.62, 9.5], [-7.81, -9.01, 9.55], [-7.78, -6.74, 11.06], [-0.02, -0.01, 11.07], [-5.84, -7.87, 12.85], [-1.95, -7.87, 12.85], [-7.79, -9.0, 14.63], [-5.84, -5.62, 14.63], [-3.9, -6.75, 16.12], [-7.79, -6.75, 16.12], [-5.84, -7.87, 17.61], [-1.95, -7.87, 17.61], [-5.84, -5.62, 19.4], [-7.79, -9.0, 19.4], [-7.8, -6.76, 21.21], [-3.89, -6.75, 21.2], [-1.97, -7.89, 22.7], [-5.82, -7.87, 22.7], [-5.83, -5.63, 24.19], [-7.81, -9.02, 24.18], [-7.83, -6.78, 25.57], [-3.92, -0.02, 6.59], [-5.85, -1.12, 8.01], [-1.95, -1.13, 7.96], [-3.88, -8.99, 9.5], [-3.92, -2.26, 9.55], [-5.83, -10.11, 11.06], [-5.86, -3.38, 11.07], [-1.95, -1.12, 12.85], [-5.84, -1.12, 12.85], [-3.9, -2.25, 14.63], [-3.9, -9.0, 14.63], [-1.95, -10.12, 16.12], [-5.84, -10.12, 16.12], [-1.95, -1.12, 17.61], [-5.84, -1.12, 17.61], [-3.9, -9.0, 19.4], [-3.9, -2.25, 19.4], [-5.85, -10.12, 21.19], [-9.73, -10.11, 21.18], [-5.85, -1.13, 22.67], [-1.93, -1.11, 22.68], [-3.89, -9.01, 24.19], [-3.91, -2.25, 24.17], [-5.91, -10.1, 25.72], [-1.97, -3.39, 6.59], [-3.9, -4.5, 8.01], [-7.8, -4.5, 7.96], [-7.78, -2.24, 9.5], [-1.97, -5.63, 9.55], [-1.93, -3.36, 11.06], [-3.91, -6.76, 11.07], [-7.79, -4.5, 12.85], [-3.9, -4.5, 12.85], [-1.95, -5.62, 14.63], [-7.79, -2.25, 14.63], [-5.84, -3.37, 16.12], [-1.95, -3.37, 16.12], [-7.79, -4.5, 17.61], [-3.9, -4.5, 17.61], [-7.79, -2.25, 19.4], [-1.95, -5.62, 19.4], [-1.95, -3.38, 21.2], [-5.84, -3.38, 21.19], [-3.91, -4.51, 22.7], [-7.77, -4.5, 22.68], [-7.76, -2.24, 24.15], [-1.96, -5.62, 24.19], [-1.92, -3.29, 25.54], [-5.92, -6.49, 45.25], [-8.28, -7.21, 44.93], [-3.56, -5.77, 42.94], [-3.57, -5.77, 40.96], [-5.93, -6.5, 40.59], [-3.56, -5.77, 38.66], [-5.93, -6.5, 38.29], [-5.93, -6.5, 36.29], [-5.93, -6.5, 34.29], [-3.56, -5.77, 33.92], [-5.92, -6.5, 31.98], [-8.29, -7.23, 31.6], [-3.56, -5.76, 29.66], [-3.51, -5.72, 27.69], [-5.63, -6.4, 27.17], [-7.59, -9.38, 45.25], [-2.16, -10.11, 44.93], [-5.23, -8.67, 42.94], [-5.24, -8.67, 40.96], [-7.6, -9.39, 40.59], [-5.23, -8.66, 38.66], [-7.6, -9.39, 38.29], [-7.6, -9.39, 36.29], [-7.6, -9.39, 34.29], [-5.23, -8.66, 33.92], [-7.59, -9.4, 31.98], [-2.17, -10.11, 31.69], [-5.26, -8.66, 29.54], [-5.27, -8.69, 27.54], [-7.86, -9.39, 27.33], [-2.86, -7.94, 45.25], [-5.22, -8.66, 44.93], [-8.29, -7.22, 42.94], [-8.3, -7.22, 40.96], [-2.86, -7.94, 40.59], [-8.29, -7.22, 38.66], [-2.86, -7.94, 38.29], [-2.87, -7.94, 36.29], [-2.87, -7.94, 34.29], [-8.29, -7.22, 33.92], [-2.87, -7.94, 31.99], [-5.23, -8.66, 31.52], [-8.29, -7.23, 29.62], [-8.3, -7.21, 27.64], [-2.95, -7.96, 26.96], [-7.31, -2.15, 45.25], [-1.88, -2.88, 44.93], [-4.95, -1.44, 42.94], [-4.96, -1.44, 40.96], [-7.32, -2.16, 40.59], [-4.95, -1.43, 38.66], [-7.32, -2.16, 38.29], [-7.32, -2.16, 36.29], [-7.32, -2.16, 34.29], [-4.95, -1.43, 33.92], [-7.31, -2.16, 31.99], [-1.9, -2.88, 31.6], [-4.91, -1.41, 29.54], [-4.86, -1.35, 27.55], [-7.19, -2.11, 27.06], [-2.58, -0.71, 45.25], [-4.94, -1.43, 44.93], [-2.17, -10.11, 42.94], [-2.17, -10.11, 40.96], [-2.59, -0.71, 40.59], [-2.17, -10.11, 38.66], [-2.59, -0.71, 38.29], [-2.59, -0.71, 36.29], [-2.59, -0.71, 34.29], [-2.17, -10.11, 33.92], [-2.59, -0.7, 31.98], [-4.96, -1.44, 31.53], [-2.15, -10.1, 29.72], [-2.16, -10.1, 27.75], [-2.33, -0.7, 27.5], [-1.19, -5.05, 45.25], [-3.55, -5.77, 44.93], [-6.62, -4.33, 42.94], [-6.63, -4.33, 40.96], [-1.2, -5.05, 40.59], [-6.62, -4.33, 38.66], [-1.2, -5.05, 38.29], [-1.2, -5.05, 36.29], [-1.2, -5.05, 34.29], [-6.62, -4.33, 33.92], [-1.19, -5.05, 32.0], [-3.57, -5.77, 31.64], [-6.62, -4.32, 29.63], [-6.65, -4.34, 27.66], [-1.24, -5.08, 27.53], [-4.25, -3.6, 45.25], [-6.61, -4.32, 44.93], [-1.89, -2.88, 42.94], [-1.9, -2.88, 40.96], [-4.26, -3.6, 40.59], [-1.89, -2.88, 38.66], [-4.26, -3.6, 38.29], [-4.26, -3.61, 36.29], [-4.26, -3.6, 34.29], [-1.89, -2.88, 33.92], [-4.27, -3.6, 31.98], [-6.62, -4.33, 31.61], [-1.88, -2.89, 29.64], [-1.84, -2.89, 27.66], [-4.47, -3.61, 27.04]], "largest_force_eV_per_A": 0.03}, "notes_on_the_results": {"warnings": ["NaTmS₂'s bare levels, and so the dipole, are those of its partly filled plane, and may be far from a real surface's. So may the line-up, where the crystals hardly bond."]}, "run_times": ["structure search with the learned potential PET-MAD and D3 (177 atoms): 289 s on 16 vCPUs (AMD EPYC).", "r²SCAN+rVV10 potentials and edges of a bulk crystal in our DFT code, 2 runs (4 to 5 atoms): 4 to 8 s each on 16 vCPUs (AMD EPYC, Intel Xeon).", "HSE06 band edges of a bulk crystal in our DFT code (4 atoms): 19 s on 16 vCPUs (AMD EPYC).", "HSE06 band edges of a bulk crystal in our DFT code (5 atoms): 7 s on 16 vCPUs (AMD EPYC).", "r²SCAN+rVV10 relaxation of a slab in our DFT code, 3 runs (72 to 177 atoms): 55 to 222 s each on 16 vCPUs (AMD EPYC).", "r²SCAN+rVV10 single point of a slab in our DFT code, 3 runs (72 to 177 atoms): 40 to 154 s each on 16 vCPUs (AMD EPYC)."]}